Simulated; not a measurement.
{"property": "ideal shear strength", "host": "HfN", "host_structure": "rock-salt", "load": "shear on (1 1 1) along [1 1 -2]", "series": ["Ideal strengths of rock-salt HfN", "The ideal strength of rock-salt crystals in shear on (1 1 1) along [1 1 -2]"], "definition": "The crystal's (1 1 1) planes, whose normal is z, are sheared evenly towards [1 1 -2], which is x, with its atoms and the other five stresses relaxed. The ideal strength is the first peak of the true stress against the engineering strain, along a path that keeps the cell's periodicity and the symmetry that the load leaves. It is an upper bound for a crystal with no defects, and real ones usually fail far below it.", "method": "r²SCAN, PBEsol and RPBE each relaxed the crystal and followed its own path, in VASP 6.6.1 (a patched build), in a cell of 2 atoms with 6,859 k-points and Methfessel–Paxton smearing of 0.2 eV. All values are from plane waves to 600 eV and the PAW datasets Hf_sv_GW and N_GW_new. Stresses were corrected for the basis's Pulay stress. An optimiser of ours relaxed whatever the load's symmetry leaves free, until what was left should change the stress by about 1% or 0.02 GPa, though a point, even the peak, can be some 6% high where the crystal is about to give way. The highest point was then nudged, within that symmetry, and relaxed again more tightly. A fall of under 2% or 0.12 GPa isn't counted as a peak. The peak is the highest calculated point, so its strain can be off by half a step, and its stress can be about 2% low. The runs had no spin, and at the highest stress a start from parallel moments found no lower state. r²SCAN's path was tested near its highest stress, and further back if it was unstable there. The test took the phonons by finite displacements (Phonopy), at the 16 wavevectors of a supercell of 32 atoms with 168 k-points, and long waves in every direction from the elastic constants under that stress. It misses instabilities at other wavevectors, and any that has healed by that strain. Wavevectors are in the conventional cell's reciprocal vectors. A long wave's stiffness isn't given where a phonon at Γ is imaginary. There is no spin–orbit coupling, zero-point motion or temperature.", "known_errors": "On the cases calculated so far, the main method missed its check against published measurements, most of them taken from abstracts or at second hand: a crystal's lowest limit in shear differed from the stress at an indenter's first pop-in by 38% (1.9 GPa) at the median of 22 crystals, and was the higher in 12, and the order was right in 83% of the pairs whose measurements differ by over 30%. In a sample of cases, a finer k-mesh with less smearing moved most peaks by under 1%, but several metals' by up to 7%. Where a curve pauses, the mesh can also decide whether that pause counts as the first peak, and so change the value severalfold. Single points in a second code, our DFT code, on the same structures gave most peak stresses within 2%, and all over 1 GPa within 6%. A metal's first slope is less certain than its peak. ", "peak_stress_GPa": {"r2SCAN": 42.7, "PBEsol": 45.3, "RPBE": 36.3}, "agreement": "The methods span 9 GPa, or 22% of their mean size.", "strain_at_the_peak_percent": {"r2SCAN": 45.5, "PBEsol": 42.0, "RPBE": 38.5}, "how_the_path_ends": {"r2SCAN, PBEsol and RPBE": "The stress passes through a smooth peak."}, "earlier_instability": "In r²SCAN the path becomes unstable at about 24.6% strain and 37.3 GPa, which is 87% of its highest stress, by a soft phonon at q = (0.5, -0.5, 0). Beyond that the crystal would leave this path. It may fail there, or turn into a less symmetric form that carries more, which wasn't followed.", "peak_stress_over_modulus_under_this_load_r2SCAN": 0.214, "unstrained_crystal": {"space_group": "Fm-3m (225)", "conventional_cell_to_which_the_indices_refer": {"r2SCAN": {"a_ang": 4.523}, "PBEsol": {"a_ang": 4.504}, "RPBE": {"a_ang": 4.573}}, "modulus_under_this_load_from_the_elastic_constants_r2SCAN_GPa": 199, "the_same_from_a_parabola_through_the_path's_first_three_points_r2SCAN_GPa": 202, "structure_r2SCAN": {"cell_ang": [[-0.923, 1.599, 2.611], [-0.923, -1.599, 2.611], [1.846, 0.0, 2.611]], "atoms_ang": ["Hf 0.000 0.000 0.000", "N 0.000 0.000 3.917"]}}, "path_r2SCAN": {"columns": ["strain_percent", "stress_GPa", "energy_meV_per_atom", "volume_change_percent", "strain_along_z_percent", "the_Hf–N_bond_that_stretches_most_ang"], "rows": ["0.0 | 0.0 | 0.0 | 0.0 | 0.0 | 2.261", "1.4 | 2.8 | 1.4 | 0.0 | 0.0 | 2.267", "3.5 | 6.93 | 8.8 | 0.1 | 0.1 | 2.277", "7.0 | 13.3 | 34.2 | 0.4 | 0.5 | 2.295", "10.5 | 19.5 | 75.0 | 0.9 | 1.1 | 2.316", "14.0 | 25.4 | 130.6 | 1.6 | 1.9 | 2.339", "17.5 | 30.2 | 199.0 | 2.5 | 2.9 | 2.365", "21.0 | 34.0 | 277.7 | 3.6 | 4.1 | 2.394", "24.5 | 37.2 | 364.3 | 5.0 | 5.4 | 2.426", "28.0 | 39.2 | 456.7 | 6.5 | 6.8 | 2.459", "31.5 | 40.5 | 552.8 | 8.1 | 8.4 | 2.494", "35.0 | 41.7 | 652.8 | 9.9 | 10.3 | 2.531", "38.5 | 42.2 | 756.2 | 12.1 | 12.4 | 2.573", "42.0 | 42.5 | 861.5 | 14.5 | 14.6 | 2.617", "45.5 | 42.7 | 972.3 | 17.3 | 17.0 | 2.665", "49.0 | 41.7 | 1084.0 | 20.4 | 19.7 | 2.716"]}, "tests_of_stability_r2SCAN": {"columns": ["strain_percent", "lowest_phonon", "stiffness_of_the_softest_long_wave_GPa"], "rows": ["21.0 | 1.51 THz at q = (0.5, -0.5, 0) | 68.5", "24.5 | 0.29 THz at q = (0.5, -0.5, 0) | 39.0", "28.0 | 1.80i THz at q = (0.5, -0.5, 0) | 16.0", "31.5 | 4.01i THz at q = (0.5, -0.5, 0) | 2.5", "35.0 | 6.94i THz at q = (0.5, -0.5, 0) | –"]}, "path_PBEsol_strain_percent_and_stress_GPa": "0.0 0.0; 1.4 2.8; 3.5 6.93; 7.0 13.3; 10.5 19.7; 14.0 25.6; 17.5 30.7; 21.0 34.8; 24.5 38.5; 28.0 40.9; 31.5 42.6; 35.0 44.0; 38.5 45.1; 42.0 45.3; 45.5 45.0; 49.0 43.5", "path_RPBE_strain_percent_and_stress_GPa": "0.0 0.0; 1.4 2.43; 3.5 6.0; 7.0 11.5; 10.5 16.8; 14.0 21.8; 17.5 25.9; 21.0 29.3; 24.5 32.1; 28.0 34.0; 31.5 35.0; 35.0 36.0; 38.5 36.3; 42.0 36.3; 45.5 35.6", "at_the_highest_stress_r2SCAN": {"space_group": "C2/m (12)", "stresses_xx_yy_zz_yz_xz_xy_GPa_tension_positive": [-0.03, -0.05, -0.04, 0.0, 42.7, 0.0], "bonds_in_the_cell_with_their_lengths_unstrained_and_here_ang": ["4 Hf–N: 2.26 to 2.66", "2 Hf–N: 2.26 to 2.04"], "structure": {"cell_ang": [[0.215, 1.521, 3.056], [0.215, -1.521, 3.056], [3.133, 0.0, 3.056]], "atoms_ang": ["Hf 0.000 0.000 0.000", "N 1.782 0.000 4.584"]}}, "run_times": ["r²SCAN relaxation of the crystal, in VASP (2 atoms): 272 s on 16 vCPUs (AMD EPYC).", "r²SCAN relaxations along the path, in VASP, 2 runs (2 atoms): 1,309 to 1,588 s each on 16 vCPUs (AMD EPYC, Intel Xeon).", "r²SCAN single point at the peak, and a trial of moments, in VASP (2 atoms): 746 s on 16 vCPUs (AMD EPYC).", "r²SCAN phonons and stiffness of the unstrained crystal, in VASP (32 atoms): 1,156 s on 32 vCPUs (AMD EPYC).", "r²SCAN phonons and stiffness of the strained crystal, in VASP, 5 runs (32 atoms): 3,600 to 6,787 s each on 32 vCPUs (AMD EPYC).", "PBEsol relaxation of the crystal, in VASP (2 atoms): 43 s on 16 vCPUs (AMD EPYC).", "PBEsol relaxations along the path, in VASP (2 atoms): 980 s on 16 vCPUs (AMD EPYC).", "RPBE relaxation of the crystal, in VASP (2 atoms): 23 s on 16 vCPUs (AMD EPYC).", "RPBE relaxations along the path, in VASP (2 atoms): 902 s on 16 vCPUs (AMD EPYC)."]}